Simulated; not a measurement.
{"series": "Pairs of B on a site of Si with a defect on a site of C in 4H-SiC, at the charge +2", "what_changes": "the partner", "about": "These values are gathered from the members' own records, and the series may have further members that aren't given here. A pair of members is compared in the methods that have both. The methods disagree on it if two put it in opposite orders, each by more than any stated margin, and it's otherwise too close to tell if one is within that margin. Signs are counted likewise. A percentage is null where the mean size is within the margin. Agreement between methods doesn't show that they're right.", "quantities": [{"quantity": "the relaxation volume with the Fermi level tied to the conduction band's edge, in Å³", "methods_and_checks": ["Plane-wave PAW DFT, from supercells' stresses, with each method on its own lattice. Against measurements, and as a share of their mean size, HSE06 missed the volumes of 12 dopants in Si, Ge, GaAs and diamond by 20% on average, the pressure shifts of 16 levels in Si, Ge, GaAs and InP by 19%, and the traceless dipoles of 6 defects in Si and diamond by 26%, with every clear sign right. Most of those levels' shifts are largely the band's own. No other host was checked, and so no oxide or nitride."], "members": [{"member": "Cl on a site of C", "HSE06": 4.1, "DD-r²SCAN": 4.5, "r²SCAN": 4.5}, {"member": "F on a site of C", "HSE06": -1.7, "DD-r²SCAN": -1.6, "r²SCAN": -1.6}], "agreement": {"margin": 0.7, "all methods": {"on_each_member's_sign": {"agree": 2, "disagree": 0}, "on_each_pair's_order": {"agree": 1, "disagree": 0}}, "DD-r²SCAN against HSE06": {"on_each_member's_sign": {"agree": 2, "disagree": 0}, "on_each_pair's_order": {"agree": 1, "disagree": 0}, "mean_difference": 0.25, "mean_absolute_difference_as_percent_of_the_mean_size": 8.6, "mean_absolute_difference_in_changes_between_members_as_percent_of_their_mean_size": 5.2}, "r²SCAN against HSE06": {"on_each_member's_sign": {"agree": 2, "disagree": 0}, "on_each_pair's_order": {"agree": 1, "disagree": 0}, "mean_difference": 0.25, "mean_absolute_difference_as_percent_of_the_mean_size": 8.6, "mean_absolute_difference_in_changes_between_members_as_percent_of_their_mean_size": 5.2}}}]}